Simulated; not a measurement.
{"formula": "Ba2Rh3O9", "space_group": "I23", "property": "magnetocrystalline anisotropy and orbital moments", "method": {"name": "r²SCAN with spin–orbit coupling, by second variation with a local stand-in for r²SCAN's exchange–correlation kernel in the spins' response", "program": "dft", "known_error": "On 20 ferromagnetic metals in our tests, given their measured structures and orders, it had the measured easy direction for 15 and the anisotropy constant within a factor of two for 10, but another order can reverse its sign."}, "notes": ["These values belong to the calculated collinear order, which may well not be the real one, and another order would have others.", "The finest k-mesh has 125 points, with 224 empty bands and a smearing of 0.1 eV.", "By its cubic symmetry the crystal has no anisotropy of second order.", "An element's sites are numbered as they come in the structure.", "The remaining notes are on the crystal's structure and ground state.", "Without a U, r²SCAN can turn an insulating oxide or halide with moments into a metal.", "r²SCAN can give a metal moments that are too large, or that the real one lacks, and can choose the wrong order."], "caution": "The crystal's structure or ground state is in some doubt; see the notes after the results.", "values": {"anisotropy_constant_MJ_per_m3": null}, "structure": {"cell": {"a": 9.4}, "sites": [["Ba", "8c", 0.188, 0.188, 0.188], ["Rh", "12e", 0.342, 0.5, 0], ["O", "12d", 0.3643, 0, 0], ["O", "24f", 0.0219, 0.3401, 0.7099]], "relaxed_in": "r²SCAN", "starting_structure": "a guess, made by putting other elements into another crystal's structure, and relaxing or resizing it with learned potentials"}, "ground_state": {"method": "r²SCAN", "program": "dft", "energy_above_hull_meV_per_atom": 10, "magnetic_order": "ferromagnetic", "kind_of_order_is_decided_in_this_method": false}, "notes_on_the_results": {"notes": ["None of the figures below is given as a value, since it is an oxide or a halide that comes out as a metal, which is often false and then spoils the anisotropy.", "Spin–orbit coupling is added to the collinear state by second variation. In r²SCAN the spin moments within atomic spheres are Rh 0.74, O1 0.27, O2 0.21 μB. The net spin moment gives μ₀M = 0.28 T.", "Orbital moments within atomic spheres, in second variation, with the spins along a, and positive where parallel to the atom's spin: Rh 0.050; O1 0.010; O2 0.009 μB.", "The remaining notes are on the crystal's structure and ground state.", "The magnetic order is undecided, since the lowest states are too close to rank with confidence.", "The ground state leaves out spin–orbit coupling, which is strong on Rh, and can change or remove the moments, and with them the order and any gap."]}, "run_times": {"this_property": ["r²SCAN single point with force-theorem magnetic anisotropy (28 atoms, 5×5×5 k-mesh, spin-polarised): 2.0 min on 16 vCPUs (AMD EPYC)."]}}